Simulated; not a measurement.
{"formula": "LuCmN2", "space_group": "R-3m", "property": "magnetic ground state among collinear orders", "method": {"name": "r²SCAN", "program": "dft", "known_error": "On compounds of Ce, Yb and the actinides in our tests, it told rightly whether a magnet has a net moment or is an antiferromagnet in 29 of 41, and gave moments to 30 of 43 that have no magnetic order."}, "notes": ["The moments are spins alone, and a site's is that within a sphere whose radius is about 0.4 of its atom's shortest bond.", "The values with spin–orbit coupling rest on a further run, with no atom moved and the spins started along c. All the others leave it out.", "The polarisation is averaged over about 0.1 eV.", "Nearly all the compounds of Cm from which the hull is built are copies of like elements' compounds, so a missing competing phase is likelier than usual.", "r²SCAN can choose the wrong magnetic order in a metal."], "caution": "Some of these results are doubtful; see the notes after them.", "values": {"magnetic_order": "ferromagnetic", "kind_of_order_is_decided_in_this_method": true, "net_moment_μB_per_formula_unit": 7.0, "magnetisation_T": 1.4, "site_moments_μB": {"Cm": 6.46, "N": -0.07}, "spin_polarisation_at_fermi_level_percent": 72, "with_spin_orbit": {"sizes_of_spin_moments_μB": {"Cm": 6.26}, "net_spin_moment_μB_per_formula_unit": 6.82}, "without_it_on_the_same_k_points": {"sizes_of_spin_moments_μB": {"Cm": 6.46}, "net_spin_moment_μB_per_formula_unit": 7.0}, "list_of_orders": [{"order": "parallel spins", "energy_meV_per_magnetic_atom": 0}, {"order": "spins opposed in none of the Cm–Cm pairs at 3.45 Å, none at 5.98 Å and all at 6.01 Å", "energy_meV_per_magnetic_atom": 5.4}, {"order": "spins opposed in 1/3 of the Cm–Cm pairs at 3.45 Å, 2/3 at 5.98 Å and 1/6 at 6.01 Å", "energy_meV_per_magnetic_atom": 10.4}, {"order": "spins opposed in 1/3 of the Cm–Cm pairs at 3.45 Å, 2/3 at 5.98 Å and 1/3 at 6.01 Å", "energy_meV_per_magnetic_atom": 12.0}]}, "structure": {"cell": {"a": 3.45, "c": 17.003}, "sites": [["Lu", "3a", 0, 0, 0], ["Cm", "3b", 0, 0, 0.5], ["N", "6c", 0, 0, 0.2544]], "relaxed_in": "r²SCAN", "starting_structure": "a guess, made by putting other elements into another crystal's structure, with its cell estimated from like compounds, by learned potentials and a fit to DFT's volumes"}, "ground_state": {"method": "r²SCAN", "program": "dft", "energy_above_hull_meV_per_atom": 37}, "notes_on_the_results": {"notes": ["By their coarse meshes of k-points, the list's energies can be several meV off.", "This is the lowest state found from eight collinear starts. The list's distances and energies, per Cm, are from rougher runs with fewer k-points, on the structure relaxed from parallel spins. With the full k-points, and relaxed only where that promised a gain, the best other state lies 4.5 meV per Cm higher. The list leaves out further states, from +14.7 up.", "The minority spin has a gap of 1.25 eV, with the Fermi level within 0.05 eV of its upper edge."]}}